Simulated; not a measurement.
{"formula": "SrAu2S4", "space_group": "I4_1/a", "property": "effective masses", "method": {"name": "r²SCAN without spin–orbit coupling or phonons, as the bare bands' conductivity masses, averaged over each edge's carriers at 300 K", "program": "The DFT code and BoltzTraP2 26.3.1"}, "notes": ["A carrier's mass is the harmonic mean over directions.", "The distance to the next band is the least at one k-point, among the states within 0.1 eV of the edge.", "Spin–orbit coupling on its heavy atoms can change the masses markedly.", "Coordinates of k are in the reciprocal axes of the conventional cell."], "caution": "Some of these results are doubtful; see the notes after them.", "values": {"electron_mass_mₑ": 1.1, "electron_masses_by_direction_mₑ": {"in the ab plane": 0.85, "along c": 2.2}, "electron_density_of_states_mass_mₑ": 1.2, "effective_density_of_conduction_states_at_300_K_per_cm3": 3.2e+19, "conduction_bottom_at": "Γ", "distance_to_the_next_conduction_band_eV": 0.75, "hole_mass_mₑ": 2.3, "hole_masses_by_direction_mₑ": {"in the ab plane": 2.5, "along c": 1.9}, "hole_density_of_states_mass_mₑ": 4.9, "effective_density_of_valence_states_at_300_K_per_cm3": 2.7e+20, "valence_top_at": "near k = (0.13, 0.48, 0)", "distance_to_the_next_valence_band_eV": 0.16}, "structure": {"origin_choice": 2, "cell": {"a": 7.261, "c": 12.067}, "sites": [["Sr", "4a", 0, 0.25, 0.125], ["Au", "8d", 0, 0, 0.5], ["S", "16f", 0.1467, 0.0317, 0.3251]], "relaxed_in": "r²SCAN", "starting_structure": "a guess, made by putting other elements into another crystal's structure, and relaxing or resizing it with learned potentials"}, "ground_state": {"method": "r²SCAN", "program": "dft", "energy_above_hull_meV_per_atom": 0, "magnetic_order": "none"}, "notes_on_the_results": {"notes": ["The gap of these bands, 0.94 eV, is well under HSE06's with spin–orbit coupling, 1.60, so their edges may be other states than the real ones, or have other shapes.", "The remaining notes are on the crystal's structure and ground state.", "At its size, the gap in r²SCAN is typically 20 to 40% too narrow, by our tests, and can be under half the real one."], "on_the_method": {"known_error": "These bands' gap is far from HSE06's, which our tests don't cover, and a light band's mass can then be off by a factor of two or more."}}, "run_times": {"this_property": ["r²SCAN single point with band energies, 3 runs (14 atoms, 75 k-points): from 9 s (bands at 1 k-point) to 14 s (bands at 34 k-points) on 4 vCPUs (AMD EPYC), summing to 35 s.", "r²SCAN single point with band energies, 4 runs (14 atoms, 75 k-points): from 20 s to 29 s (both of those: bands at 320 k-points) on 16 vCPUs (AMD EPYC), summing to 99 s.", "BoltzTraP2, band interpolation and Boltzmann transport (14 atoms, 6 bands, 505 irreducible k-points): 15 s on 4 vCPUs (AMD EPYC).", "Together these used 30 vCPU-minutes."]}}